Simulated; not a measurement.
{"reaction": "WO2Cl2 + HBr → WO(OH)BrCl2", "what": "Addition in the gas: the H–Br bond of HBr adds across W=O, with Br going to W.", "about": "One reaction of two uncharged molecules in the gas. The first is a precursor for atomic layer or chemical vapour deposition, a fragment of one or the product of its earlier exchanges, and the other a co-reactant, etchant, by-product or radical that it may meet. Such reactions run where doses overlap, and are only analogues of those on a surface. The reaction was listed by rule, so the same pair may react faster in another way, and its molecules may never have been made. Each is taken as a monomer, though some, such as BH3 and many of Al's, dimerise. Formulas show which atoms are joined, and no multiple bonds.", "method": {"program": "PySCF 2.15.1, in Gaussian basis sets with density fitting. Elements beyond Kr have scalar-relativistic core potentials, and lighter ones no relativity.", "search": "The learned potential OrbMol-v2 searched each molecule's shapes, conformers and spins. It sought the path from random guesses with the bonds half made, and by drawing the free molecules together, and followed each saddle down on both sides. Isomers of one complex are taken to interconvert freely.", "structures": "The lowest few forms of each molecule and the lowest path's saddles were relaxed in ωB97X-D3(BJ), in def2-TZVP with def2-SVP on C and H. So were that path's intermediates, and the reactants' complex and the deepest one where the potential binds them by over 34 kJ/mol, in one whole spin. That functional also gave the harmonic vibrations (by finite differences), the dipoles, the Mayer bond orders and the Hirshfeld charges, whose free atoms are spherical, spin-restricted Hartree–Fock ones.", "energies": "Single points on those structures in def2-TZVPD, with no counterpoise correction. ωB97M-V is the main method, and each molecule has the spin that is lowest in it. Open shells are unrestricted, and so is a singlet saddle, pair's complex or molecule with a partly filled d shell, where ωB97X-D3(BJ) finds that lower. Those states were tested for stability only in that functional, from which the others start. The d⁰ molecules of Cr, Ru and Os were tested too, unless a doubt says otherwise, but are taken as open shells only where all four functionals prefer that by 8 kJ/mol or more, since exact exchange favours it. Other singlet molecules are restricted and untested. r²SCAN has no exact exchange, and usually puts barriers too low. Spin–orbit coupling is left out, but for the levels of free O, OH and halogen atoms, which are from separate first-order PBE0 runs in our DFT code.", "CCSD(T)": "On restricted Hartree–Fock orbitals with a frozen core, in def2-TZVPP, plus MP2's change on going to def2-QZVPP. It isn't extrapolated to a complete basis. Transition metals' outer s and p shells, and the d shells of Ga to Br and In to I, are correlated in these valence bases with no counterpoise correction, which overbinds their saddles and complexes (by up to 26 kJ/mol, or 39%, in a few tests in MP2).", "thermal_terms": "Ideal gases at 1 bar, of rigid rotors with unscaled harmonic vibrations, each in one conformer. The entropy of modes under about 100 cm⁻¹ is damped by Grimme's formula. All the methods share these terms.", "rates": "Transition-state theory from the free reactants over each saddle, with Eckart's tunnelling. That is in series with their meeting, as hard spheres 5 Å across, and with the products' parting, by detailed balance with such a meeting (or for a single product, with its falling apart at kT/h). They're forward rates, in the limit of high pressure, with any complex in a steady state. An error of 10 kJ/mol changes one eightfold at 300 °C. The shared entropies' error can be tenfold too, and isn't in the spread."}, "known_errors": ["Against measurements on small molecules, ωB97M-V missed three of our five marks. Its reaction enthalpies are off by 7 kJ/mol on average (8%) in 27 cases with no transition metal, which passed, and by 20 (24%) in 14 with one, which missed. Its 16 rates of abstraction are off threefold on average, which passed. Its 12 other rates are off twentyfold, and their changes between like cases by 106%, which missed. The worst are its only two of transition metals: Ti(NMe2)4 with NH3 is ten million times too slow, for no known reason, and Fe(CO)4 with H2, which changes spin, 20,000 times too fast. Its 20 activation energies are off by 7 kJ/mol (42%), which missed. In that order CCSD(T), which lacks that Ti case, is off by 6%, 16%, elevenfold, eightfold and 21%. Four more cases have no calculated rate. Nearly all the rates are of silanes and germanes, and none is of Mo, W, Ru, Rh or Ir, nor of an exchange between centres, a silylation, an addition to an oxo or a transfer of O.", "In 47 random cases with a rate, most of them small, a separate search from other random starts gave one over ten times higher in 1 (2%), by 300,000 times, and over ten times lower in 2.", "DFT refines only the potential's lowest saddle for a stage, unless that fails. "], "molecules": {"WO2Cl2": {"spin": "singlet", "charges_e": ["W +0.78"], "dipole_D": 1.84, "symmetry_number": 2}, "HBr": {"spin": "singlet", "reacting_bonds": ["H–Br 1.42 Å, order 0.99"], "dipole_D": 0.95, "symmetry_number": 1}, "WO(OH)BrCl2": {"spin": "singlet", "reacting_bonds": ["W–Br 2.46 Å, order 1.00", "H–O 0.96 Å, order 0.93"], "charges_e": ["W +0.72"], "dipole_D": 2.64, "symmetry_number": 1}}, "the_parted_bond_in_the_product": "H–Br 3.11 Å, order 0.00", "reaction_enthalpy_at_298_K_kJ_mol": {"ωB97M-V": -35.0, "PW6B95-D3(BJ)": -39.3, "PBE0-D3(BJ)": -43.0, "r²SCAN-D4": -40.9, "CCSD(T)": -23.9, "range": "19.1 kJ/mol, 52% of their mean size", "signs": "agree"}, "of_which_zero_point_kJ_mol": 12.8, "reaction_entropy_at_298_K_J_mol_K": -132.9, "ωB97M-V_reaction_free_energy_at_1_bar_kJ_mol": {"100 °C": 15.0, "200 °C": 28.7, "300 °C": 42.4, "400 °C": 55.9}, "paths": [{"whole_spin": "singlet", "tries": 192, "path": "The lowest found. A lower one may exist.", "stages": [{"saddle_between": "the reactants' complex and the product, by descents in DFT", "imaginary_mode_cm-1": "1158i", "enthalpy_over_the_free_reactants_at_298_K_kJ_mol": {"ωB97M-V": 36.4, "PW6B95-D3(BJ)": 32.6, "PBE0-D3(BJ)": 23.1, "r²SCAN-D4": 19.9, "CCSD(T)": 37.4, "range": "17.5 kJ/mol, 59% of their mean size", "signs": "agree"}, "of_which_zero_point_kJ_mol": -0.3, "entropy_at_298_K_J_mol_K": -146.4, "parting": ["H–Br 1.67 Å, order 0.54"], "forming": ["W–Br 2.93 Å, order 0.41", "H–O 1.26 Å, order 0.38"], "charge_on_the_first_reactants_atoms_e": 0.1, "structure_Å": "W 0.00 0.00 0.00; Cl -0.91 1.02 1.78; Cl -1.37 -1.03 -1.45; O 1.38 0.83 -0.72; O 0.71 -1.32 0.74; Br -0.84 2.43 -1.42; H 0.68 1.76 -1.21"}]}], "rates": {"°C": [100, 200, 300, 400], "log10_rate_constant_cm3_per_molecule_and_s": {"ωB97M-V": [-18.8, -17.7, -17.0, -16.4], "PW6B95-D3(BJ)": [-18.3, -17.3, -16.6, -16.1], "PBE0-D3(BJ)": [-16.9, -16.3, -15.8, -15.4], "r²SCAN-D4": [-16.5, -15.9, -15.5, -15.1], "CCSD(T)": [-18.9, -17.8, -17.1, -16.5], "range": [2.4, 1.9, 1.6, 1.4]}, "ωB97M-V_log10_chance_per_collision": [-9.2, -8.2, -7.5, -7.0], "ωB97M-V_limited_at_300_°C_by": "a saddle", "ωB97M-V_tunnelling_factor_at_the_highest_saddle": [2.6, 1.8, 1.5, 1.3]}, "doubts": ["A single product has to lose its energy in collisions, so at a reactor's low pressure the rate can be far lower, or the product may fall apart in another way.", "Some of these results are doubtful; see the notes after them."], "notes_on_the_results": {"doubts": ["On the potential the singlet saddle's descent towards the products stops in a strained form, about 41 kJ/mol over them. The way between the two wasn't sought, so the barrier may be higher."]}, "run_times": ["search over shapes, conformers and spins, with the learned potential OrbMol-v2, 3 runs (2 to 7 atoms): 14 to 22 s each on 4 vCPUs (AMD EPYC, Intel Xeon).", "ωB97X-D3(BJ) relaxations and vibrations, and single points in four functionals, in PySCF, 2 runs (5 to 7 atoms): 180 to 1,089 s each on 8 vCPUs (AMD EPYC).", "ωB97X-D3(BJ) relaxations and vibrations, and single points in four functionals, in PySCF (2 atoms): 10 s on 4 vCPUs (AMD EPYC).", "search for a reaction's path, with the learned potential OrbMol-v2, 2 runs (7 atoms): 99 to 307 s each on 16 vCPUs (AMD EPYC, Intel Xeon).", "ωB97X-D3(BJ) saddle search and vibrations, and single points in four functionals, in PySCF (7 atoms): 1,471 s on 8 vCPUs (AMD EPYC).", "CCSD(T) in a triple-zeta basis, and MP2 in that and a quadruple-zeta one, in PySCF, 2 runs (7 atoms): 942 to 1,421 s each on 16 vCPUs (AMD EPYC, Intel Xeon).", "CCSD(T) in a triple-zeta basis, and MP2 in that and a quadruple-zeta one, in PySCF (5 atoms): 248 s on 8 vCPUs (AMD EPYC).", "CCSD(T) in a triple-zeta basis, and MP2 in that and a quadruple-zeta one, in PySCF (2 atoms): 6 s on 4 vCPUs (AMD EPYC)."]}